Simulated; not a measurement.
{"series": "Adsorption of the compounds MCp2 on bare amorphous InGaZnO₄", "what_changes": "the central atom M", "about": "These values are gathered from the members' own records, and the series may have further members that aren't given here. A pair of members is compared in the methods that have both. The methods disagree on it if two put it in opposite orders, each by more than any stated margin, and it's otherwise too close to tell if one is within that margin. Signs are counted likewise. A percentage is null where the mean size is within the margin. Agreement between methods doesn't show that they're right.", "quantities": [{"quantity": "adsorption energy, in eV", "methods_and_checks": ["Plane-wave PAW DFT, with one adsorbate in a periodic slab's cell. A learned potential proposed the poses, r²SCAN+rVV10 relaxed the best, and the other functionals took its lowest structure, which they relaxed again on metals and left as it was elsewhere, so another form may be lower in them. Each value is for the lowest structure found in which the adsorbate stays whole, counted from the clean slab and the free adsorbate, and is negative for binding. A member that reacted in every start, or in effect in its lowest structure, is missing. Reactions weren't searched for and no barrier was calculated, so a member with no remark on a lower product may be only metastable too. Members can also differ in their cell, as each one's coverage shows, and unlike surfaces in their slab's thickness and in how fully they're ended."], "members": [{"member": "MgCp2", "note": "0.9 per nm²; Mg bonded to the surface's O at 1.93 Å, with 5 Mg–C bonds much stretched; the search also met a lower product of a reaction, at -3.21 eV in r²SCAN+rVV10; its class is unchecked against measurements; its own record has a doubt", "r²SCAN+rVV10": -2.74, "rev-vdW-DF2": -2.3, "RPBE-D3": -2.43, "HSE06-D3": -2.7, "ωB97M-V": -2.7}, {"member": "CoCp2", "note": "0.9 per nm²; C bonded to the surface's Zn at 2.23 Å; its class is unchecked against measurements; its own record has a doubt", "r²SCAN+rVV10": -1.66, "rev-vdW-DF2": -1.46, "RPBE-D3": -1.46, "HSE06-D3": -1.55}, {"member": "RuCp2", "note": "0.9 per nm²; Ru bonded to the surface's In at 2.82 Å, with 1 In–O bond of the slab opened; its class is unchecked against measurements", "r²SCAN+rVV10": -1.81, "rev-vdW-DF2": -1.53, "RPBE-D3": -1.67, "HSE06-D3": -1.77, "ωB97M-V": -1.78}], "agreement": {"margin": 0.05, "all methods": {"on_each_member's_sign": {"agree": 3, "disagree": 0}, "on_each_pair's_order": {"agree": 3, "disagree": 0}}, "rev-vdW-DF2 against r²SCAN+rVV10": {"on_each_member's_sign": {"agree": 3, "disagree": 0}, "on_each_pair's_order": {"agree": 3, "disagree": 0}, "mean_difference": 0.307, "mean_absolute_difference_as_percent_of_the_mean_size": 14.8, "mean_absolute_difference_in_changes_between_members_as_percent_of_their_mean_size": 22.2}, "RPBE-D3 against r²SCAN+rVV10": {"on_each_member's_sign": {"agree": 3, "disagree": 0}, "on_each_pair's_order": {"agree": 3, "disagree": 0}, "mean_difference": 0.217, "mean_absolute_difference_as_percent_of_the_mean_size": 10.5, "mean_absolute_difference_in_changes_between_members_as_percent_of_their_mean_size": 15.7}, "HSE06-D3 against r²SCAN+rVV10": {"on_each_member's_sign": {"agree": 3, "disagree": 0}, "on_each_pair's_order": {"agree": 3, "disagree": 0}, "mean_difference": 0.0633, "mean_absolute_difference_as_percent_of_the_mean_size": 3.1, "mean_absolute_difference_in_changes_between_members_as_percent_of_their_mean_size": 6.5}, "ωB97M-V against r²SCAN+rVV10": {"on_each_member's_sign": {"agree": 2, "disagree": 0}, "on_each_pair's_order": {"agree": 1, "disagree": 0}, "mean_difference": 0.035, "mean_absolute_difference_as_percent_of_the_mean_size": 1.5, "mean_absolute_difference_in_changes_between_members_as_percent_of_their_mean_size": 1.1}}}]}